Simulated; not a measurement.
{"formula": "Fr2RaNb2O7", "space_group": "C2/m", "property": "Bader charges", "method": {"name": "r²SCAN, with Bader's analysis of the density", "program": "our DFT code", "known_error": "In our tests on over 100 crystals, our DFT code's and VASP's mean charges of an element differed by 0.01 e in the median, and by about 0.3 e at most, in perchlorates, where our DFT code's match a calculation with all the electrons."}, "notes": ["Sites are numbered by element in the order of the structure's list, and are given only where an element's atoms differ by 0.05 e or more.", "A Bader charge is not an oxidation state: in a salt it's usually smaller, and in an alloy it also counts how the atoms share the space.", "Our own script averages the atoms' charges, and gives any maximum of the density on a bond between two like atoms of a non-metal or metalloid to those atoms.", "The values leave out spin–orbit coupling.", "The remaining notes are on the crystal's structure and ground state.", "Nearly all the compounds of Fr and Ra from which the hull is built are copies of like elements' compounds, so a missing competing phase is likelier than usual.", "The gap in r²SCAN is typically 20 to 30% too narrow, by our tests."], "structure": {"cell": {"a": 5.88, "b": 5.856, "c": 12.716, "beta": 103.11}, "sites": [["Fr", "4i", 0.191, 0, 0.377], ["Ra", "2a", 0, 0, 0], ["Nb", "4i", 0.3888, 0, 0.8258], ["O", "2b", 0, 0.5, 0], ["O", "4i", 0.3485, 0, 0.6788], ["O", "8j", 0.178, 0.2454, 0.836]], "relaxed_in": "r²SCAN", "starting_structure": "a guess, made by putting other elements into another crystal's structure, with its cell estimated from like compounds, by learned potentials and a fit to DFT's volumes"}, "values": {"mean_charges_e": {"Fr": 0.87, "Ra": 1.62, "Nb": 2.78, "O": -1.27}, "charges_of_unlike_sites_e": {"O1": -1.38, "O2": -1.21, "O3": -1.28}, "mean_basin_volumes_Å3": {"Fr": 36.4, "Ra": 23.5, "Nb": 9.4, "O": 14.0}}, "ground_state": {"method": "r²SCAN", "program": "our DFT code", "energy_above_hull_meV_per_atom": 13, "magnetic_order": "none"}, "run_times": {"this_property": ["Our DFT code, r²SCAN single point with Bader charges (12 atoms, 192 k-points): 50 s on 4 vCPUs (Intel Xeon)."]}}